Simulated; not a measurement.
{"formula": "Fr2AgScBr6", "space_group": "Fm-3m", "property": "Bader charges", "method": {"name": "r²SCAN+rVV10, with Bader's analysis of the density", "program": "our DFT code", "known_error": "In our tests on over 100 crystals, our DFT code's and VASP's mean charges of an element differed by 0.01 e in the median, and by about 0.3 e at most, in perchlorates, where our DFT code's match a calculation with all the electrons."}, "notes": ["A Bader charge is not an oxidation state: in a salt it's usually smaller, and in an alloy it also counts how the atoms share the space.", "Our own script averages the atoms' charges, and gives any maximum of the density on a bond between two like atoms of a non-metal or metalloid to those atoms.", "The values leave out spin–orbit coupling.", "The remaining notes are on the crystal's structure and ground state.", "Nearly all the compounds of Fr from which the hull is built are copies of like elements' compounds, so a missing competing phase is likelier than usual.", "r²SCAN+rVV10 puts Cu's and Ag's filled d levels too high, so such a compound's gap is typically 1 to 2 eV too narrow, and can close."], "values": {"mean_charges_e": {"Fr": 0.87, "Ag": 0.57, "Sc": 1.91, "Br": -0.7}, "mean_basin_volumes_Å3": {"Fr": 41.6, "Ag": 19.4, "Sc": 10.4, "Br": 36.0}}, "structure": {"cell": {"a": 10.96}, "sites": [["Fr", "8c", 0.25, 0.25, 0.25], ["Ag", "4a", 0, 0, 0], ["Sc", "4b", 0.5, 0.5, 0.5], ["Br", "24e", 0.2583, 0, 0]], "relaxed_in": "r²SCAN+rVV10", "starting_structure": "a guess, made by putting other elements into another crystal's structure, with its cell estimated from like compounds, by learned potentials and a fit to DFT's volumes"}, "ground_state": {"method": "r²SCAN+rVV10", "program": "our DFT code", "energy_above_hull_meV_per_atom": 0, "magnetic_order": "none"}, "run_times": {"this_property": ["Our DFT code, r²SCAN+rVV10 single point with Bader charges (10 atoms, 5×5×5 k-mesh): 31 s on 4 vCPUs (Intel Xeon)."]}}